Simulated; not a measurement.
{"material": "I4₁/amd GdVO₄(100) on R3m InSe(0001)", "family": "junctions of semiconductors and insulators", "design": {"substrate": "InSe R3m", "film": "GdVO4", "fit": 1}, "method": "One abrupt interface between two stoichiometric slabs in vacuum, at 0 K, with the film strained to the substrate. Indices are on the axes of each space group's standard setting. Each crystal was relaxed beforehand in r²SCAN+rVV10 in VASP. The learned potential PET-MAD ranked its faces and endings, and with D3 chose the arrangement, and but for magnetic metals and some other magnets set the film's thinning and inner displacements and each slab's far face, which DFT holds as they are. r²SCAN+rVV10 in our DFT code (PAW, 480 eV, dipole correction) relaxed up to 6 Å on each side of the interface, and the same atoms of each slab alone, for up to three pairs of endings. The values are those of the pair with the highest work of separation less the cost of its two cuts, which is the potential's less what the bare slabs gain in DFT. Band edges are those of the unstrained bulk crystals in HSE06, plus any spin–orbit shift from r²SCAN in VASP, lined up by the atoms' potentials in each slab's middle, and followed to the interface along any field there.", "check_against_measurements": {"summary": "The valence offsets were compared with published measurements on 103 pairs, whatever face was measured, and the conduction offsets on 40, many of them derived from measured gaps. They were 0.91 and 0.93 eV off (root mean square). Half of the valence offsets were within 0.38 eV, but 19 missed by over 1 eV, and the worst by 3.9 eV. Sorted afterwards, those with a face that is said to be made neutral by a partly filled plane, or with a warning of a field, did no better than predicting no change, and those with a gap of over 6 eV were about 1.2 eV off. The work and the dipole are unchecked. About a fifth of the library was added after this comparison: most of its magnets, ordered alloys and semimetals, every crystal of over 24 atoms, and those with Pr, Nd or a noble gas.", "properties": {"valence offset": {"bar": "missed, with a mean error in a change of 0.92 eV, against a bar of 0.35 and 1.76 for predicting no change", "least_change_taken_as_resolved": "0.95 eV"}, "conduction offset": {"bar": "missed, with a mean error in a change of 0.70 eV, against a bar of 0.35 and 1.42 for predicting no change", "least_change_taken_as_resolved": "0.95 eV"}}}, "known_limit": "Where our DFT code holds a lanthanide's 4f shell in the core, it uses pslibrary's PAW files with an added f projector. That projector was set by agreement with VASP, so a repeat in VASP isn't wholly independent. Our DFT code often warns that a k-mesh, which is shifted off Γ, lacks the crystal's symmetry. For 107 bulk crystals with that warning, the HSE06 gaps were within 0.1 eV of VASP's. Its effect on the slabs is untested.", "warnings": ["The 4f electrons of Gd are held in the core, as for a trivalent atom, by pslibrary's PAW files with an added f projector that was set by agreement with VASP.", "Nothing tests how far the two crystals would react in time, or whether this interface could be grown. Other faces, endings or oxygen contents can give very different values."], "substrate": {"formula": "InSe", "space_group": "R3m", "lattice_lengths_A": [4.022, 4.022, 25.297], "face": "(0001)", "cells_in_the_ending": 1, "outer_planes_before_relaxing": "Se, In at 1.3 Å", "on_the_relaxed_bare_face": "each element's outermost atom lies at a depth of 0.0 Å for Se and 1.3 Å for In", "hse06_gap_eV": 1.12, "r2scan_rvv10_gap_without_spin_orbit_coupling_eV": 0.8, "spin_orbit_coupling_included": true, "bare_ionisation_energy_eV": 5.68, "bare_electron_affinity_eV": 4.56}, "film": {"formula": "GdVO4", "space_group": "I4_1/amd", "lattice_lengths_A": [7.159, 7.159, 6.317], "face": "(100)", "cells_in_the_ending": 1, "outer_planes_before_relaxing": "O₂, Gd₂V₂O₄ at 1.3 Å, O₂ at 2.6 Å", "on_the_relaxed_bare_face": "each element's outermost atom lies at a depth of 0.0 Å for O, 1.2 Å for V and 1.4 Å for Gd", "note": "The lattice lengths are the unstrained crystal's, and the bare levels the strained film's.", "hse06_gap_eV": 4.46, "r2scan_rvv10_gap_without_spin_orbit_coupling_eV": 3.31, "spin_orbit_coupling_included": true, "bare_ionisation_energy_eV": 8.81, "bare_electron_affinity_eV": 4.35}, "fit": "2 cells of GdVO₄(100) on 6 of InSe(0001), with [010] along [10-10], in 84.1 Å² and 216 atoms; the film is strained by −2.7% and −4.5% in the plane and +2.3% along its normal", "values": {"valence_offset_eV": -2.98, "conduction_offset_eV": 0.35, "work_of_separation_J_per_m2": 0.3, "shortest_distance_across_A": 3.09, "interface_dipole_eV": 0.15, "alignment": "straddling (type I), with the lower conduction edge in InSe and the higher valence edge in InSe"}, "standard_errors": {}, "definitions": {"valence_offset_eV": "The film's valence edge less the substrate's.", "conduction_offset_eV": "The film's conduction edge less the substrate's.", "work_of_separation_J_per_m2": "The energy to part the interface into two relaxed slabs, with the film still strained.", "shortest_distance_across_A": "The shortest distance between an atom of the substrate and one of the film.", "interface_dipole_eV": "How far joining raises the film's levels against the substrate's, from where a common vacuum level puts them."}, "search": ["the learned potential PET-MAD, with D3's dispersion, relaxed 32 placings, and has a work of separation of 0.31 J/m² for this one", "InSe ends, before relaxing and in one cell of its face, in Se, In at 1.3 Å", "GdVO₄ ends, before relaxing and in one cell of its face, in O₂, Gd₂V₂O₄ at 1.3 Å, O₂ at 2.6 Å", "the potential has no spin, and was given Y in place of Gd"], "other_endings": [], "bonding": "shortest distance across 3.09 Å (O–Se, the film's atom first); contacts within 1.17 times their covalent radii and 0.7 Å of both atoms' shortest: none", "structure": {"cell_A": [[0.0, 6.966, 0.0], [-12.066, 0.0, 0.0], [0.0, 0.0, 60.48]], "symbols": "Se In In Se Se In In Se Se In In Se Se In In Se Se In In Se Se In In Se Se In In Se Se In In Se Se In In Se Se In In Se Se In In Se Se In In Se Se In In Se Se In In Se Se In In Se Se In In Se Se In In Se Se In In Se O O Gd Gd V V O O O O O O O O Gd Gd V V O O O O O O O O Gd Gd V V O O O O O O O O Gd Gd V V O O O O O O O O Gd Gd V V O O O O O O O O Gd Gd V V O O O O O O O O Gd Gd V V O O O O O O O O Gd Gd V V O O O O O O O O Gd Gd V V O O O O O O O O Gd Gd V V O O O O O O O O Gd Gd V V O O O O O O O O Gd Gd V V O O O O O O", "substrate_atoms": 72, "positions_from_the_learned_potential_A": [[-6.03, 3.49, 7.61], [-8.04, 2.33, 8.88], [-8.04, 2.32, 11.68], [-4.02, 0.0, 12.95], [-8.04, 2.32, 16.05], [-6.03, 1.16, 17.32], [-6.03, 1.16, 20.11], [-8.04, 2.32, 21.38], [-6.03, 1.16, 24.49], [-8.04, 6.96, 25.75], [-10.06, 3.48, 28.58], [-6.06, 1.18, 29.81], [-8.04, 0.01, 7.61], [-10.05, 5.81, 8.88], [-10.06, 5.81, 11.68], [-6.03, 3.48, 12.95], [-10.06, 5.81, 16.05], [-8.04, 4.64, 17.32], [-8.04, 4.64, 20.11], [-10.06, 5.81, 21.38], [-8.04, 4.64, 24.49], [-10.06, 3.49, 25.77], [-0.01, 6.94, 28.54], [-8.03, 4.66, 29.81], [-2.01, 3.49, 7.61], [-4.02, 2.33, 8.88], [-4.02, 2.32, 11.68], [-0.0, 0.0, 12.95], [-4.02, 2.32, 16.05], [-2.01, 1.16, 17.32], [-2.01, 1.16, 20.11], [-4.02, 2.32, 21.38], [-2.01, 1.16, 24.49], [-4.02, 0.01, 25.77], [-6.04, 3.49, 28.53], [-2.0, 1.14, 29.82], [-4.02, 0.01, 7.61], [-6.03, 5.81, 8.88], [-6.03, 5.81, 11.68], [-2.01, 3.48, 12.95], [-6.03, 5.81, 16.05], [-4.02, 4.64, 17.32], [-4.02, 4.64, 20.11], [-6.03, 5.81, 21.38], [-4.02, 4.64, 24.49], [-6.04, 3.48, 25.75], [-8.05, 0.01, 28.53], [-4.03, 4.63, 29.76], [-10.05, 3.49, 7.61], [-12.06, 2.33, 8.88], [-0.0, 2.32, 11.68], [-8.04, 0.0, 12.95], [-0.0, 2.32, 16.05], [-10.06, 1.16, 17.32], [-10.06, 1.16, 20.11], [0.0, 2.32, 21.38], [-10.06, 1.16, 24.49], [-0.0, 6.96, 25.75], [-2.02, 3.46, 28.54], [-10.07, 1.15, 29.76], [-12.06, 0.01, 7.61], [-2.01, 5.81, 8.88], [-2.01, 5.81, 11.68], [-10.06, 3.48, 12.95], [-2.01, 5.81, 16.05], [-12.07, 4.64, 17.32], [0.0, 4.64, 20.11], [-2.01, 5.81, 21.38], [-0.0, 4.64, 24.49], [-2.01, 3.48, 25.75], [-4.03, 6.96, 28.58], [-0.03, 4.62, 29.81], [-6.64, 6.39, 52.87], [-7.52, 2.9, 52.87], [-3.32, 2.9, 51.5], [-4.81, 6.38, 51.5], [-1.74, 6.39, 51.67], [-6.38, 2.9, 51.67], [-2.87, 5.1, 51.73], [-5.25, 4.19, 51.73], [-2.87, 0.71, 51.72], [-5.25, 1.61, 51.72], [-7.35, 2.91, 50.26], [-6.8, 6.38, 50.26], [-3.74, 2.91, 49.29], [-4.38, 6.38, 49.29], [-6.36, 6.39, 47.98], [-1.77, 2.91, 47.98], [-4.79, 2.91, 47.96], [-3.34, 6.39, 47.96], [-5.86, 1.6, 47.95], [-2.26, 0.72, 47.95], [-5.86, 4.21, 47.94], [-2.26, 5.09, 47.94], [-4.38, 6.39, 46.64], [-3.74, 2.9, 46.64], [-6.77, 6.39, 45.66], [-7.39, 2.9, 45.66], [-3.33, 2.9, 44.32], [-4.79, 6.39, 44.32], [-1.76, 6.39, 44.32], [-6.36, 2.91, 44.32], [-2.85, 5.09, 44.32], [-5.27, 4.21, 44.32], [-2.85, 0.72, 44.32], [-5.28, 1.6, 44.32], [-7.4, 2.91, 42.98], [-6.76, 6.38, 42.98], [-3.75, 2.91, 42.0], [-4.38, 6.39, 42.0], [-6.35, 6.39, 40.66], [-1.77, 2.91, 40.66], [-4.78, 2.9, 40.66], [-3.34, 6.39, 40.66], [-5.87, 1.61, 40.66], [-2.26, 0.72, 40.66], [-5.87, 4.21, 40.66], [-2.26, 5.09, 40.66], [-4.38, 6.39, 39.32], [-3.74, 2.9, 39.32], [-6.77, 6.39, 38.34], [-7.39, 2.9, 38.34], [-3.34, 2.9, 37.03], [-4.78, 6.39, 37.03], [-1.77, 6.38, 37.02], [-6.36, 2.91, 37.02], [-2.84, 5.08, 37.06], [-5.28, 4.21, 37.06], [-2.85, 0.72, 36.99], [-5.28, 1.61, 37.0], [-7.41, 2.94, 35.69], [-6.74, 6.42, 35.69], [-3.79, 3.09, 34.73], [-4.33, 6.19, 34.73], [-6.32, 6.34, 33.5], [-1.8, 2.93, 33.5], [-4.78, 2.9, 33.34], [-3.34, 6.38, 33.34], [-5.87, 1.59, 33.52], [-2.25, 0.72, 33.51], [-5.92, 4.15, 33.05], [-2.2, 5.12, 33.06], [-4.48, 6.54, 32.14], [-3.64, 2.73, 32.14], [-0.6, 6.39, 52.87], [-1.49, 2.9, 52.87], [-9.35, 2.9, 51.5], [-10.84, 6.38, 51.5], [-7.77, 6.39, 51.67], [-0.35, 2.9, 51.67], [-8.9, 5.1, 51.73], [-11.28, 4.19, 51.73], [-8.9, 0.71, 51.72], [-11.28, 1.61, 51.72], [-1.32, 2.91, 50.26], [-0.77, 6.38, 50.26], [-9.77, 2.91, 49.29], [-10.42, 6.38, 49.29], [-0.32, 6.39, 47.98], [-7.8, 2.91, 47.98], [-10.82, 2.91, 47.96], [-9.37, 6.39, 47.96], [-11.89, 1.6, 47.95], [-8.29, 0.72, 47.95], [-11.9, 4.21, 47.94], [-8.29, 5.09, 47.94], [-10.41, 6.39, 46.64], [-9.78, 2.9, 46.64], [-0.73, 6.39, 45.66], [-1.36, 2.9, 45.66], [-9.37, 2.9, 44.32], [-10.82, 6.39, 44.32], [-7.8, 6.39, 44.32], [-0.33, 2.91, 44.32], [-8.88, 5.09, 44.32], [-11.3, 4.21, 44.32], [-8.88, 0.72, 44.32], [-11.31, 1.6, 44.32], [-1.36, 2.91, 42.98], [-0.73, 6.38, 42.98], [-9.78, 2.91, 42.0], [-10.41, 6.39, 42.0], [-0.32, 6.39, 40.66], [-7.81, 2.91, 40.66], [-10.81, 2.9, 40.66], [-9.38, 6.39, 40.66], [-11.9, 1.61, 40.66], [-8.29, 0.72, 40.66], [-11.9, 4.21, 40.66], [-8.29, 5.09, 40.66], [-10.41, 6.39, 39.32], [-9.78, 2.9, 39.32], [-0.73, 6.39, 38.34], [-1.36, 2.9, 38.34], [-9.37, 2.9, 37.03], [-10.81, 6.39, 37.03], [-7.8, 6.39, 37.02], [-0.32, 2.9, 37.02], [-8.88, 5.09, 37.0], [-11.31, 4.2, 37.0], [-8.87, 0.73, 37.05], [-11.32, 1.6, 37.06], [-1.38, 2.86, 35.69], [-0.71, 6.35, 35.69], [-9.83, 2.7, 34.73], [-10.36, 6.57, 34.73], [-0.29, 6.41, 33.5], [-7.83, 2.86, 33.49], [-10.81, 2.9, 33.34], [-9.37, 6.38, 33.34], [-11.95, 1.64, 33.05], [-8.23, 0.67, 33.05], [-11.9, 4.2, 33.52], [-8.28, 5.08, 33.52], [-10.51, 6.22, 32.14], [-9.67, 3.06, 32.14]], "relaxed_positions_A": [[-6.03, 3.49, 7.61], [-8.04, 2.33, 8.88], [-8.04, 2.32, 11.68], [-4.02, 0.0, 12.95], [-8.04, 2.32, 16.05], [-6.03, 1.16, 17.32], [-6.03, 1.16, 20.11], [-8.04, 2.32, 21.38], [-6.03, 1.16, 24.49], [-8.04, 6.96, 25.74], [-10.05, 3.5, 28.58], [-6.07, 1.2, 29.82], [-8.04, 0.01, 7.61], [-10.05, 5.81, 8.88], [-10.06, 5.81, 11.68], [-6.03, 3.48, 12.95], [-10.06, 5.81, 16.05], [-8.04, 4.64, 17.32], [-8.04, 4.64, 20.11], [-10.06, 5.81, 21.38], [-8.04, 4.64, 24.49], [-10.05, 3.49, 25.77], [-0.0, 6.95, 28.52], [-8.02, 4.68, 29.82], [-2.01, 3.49, 7.61], [-4.02, 2.33, 8.88], [-4.02, 2.32, 11.68], [0.0, 0.0, 12.95], [-4.02, 2.32, 16.05], [-2.01, 1.16, 17.32], [-2.01, 1.16, 20.11], [-4.02, 2.32, 21.38], [-2.01, 1.16, 24.49], [-4.02, 0.01, 25.77], [-6.04, 3.5, 28.51], [-1.98, 1.15, 29.82], [-4.02, 0.01, 7.61], [-6.03, 5.81, 8.88], [-6.03, 5.81, 11.68], [-2.01, 3.48, 12.95], [-6.03, 5.81, 16.05], [-4.02, 4.64, 17.32], [-4.02, 4.64, 20.11], [-6.03, 5.81, 21.38], [-4.02, 4.64, 24.49], [-6.04, 3.48, 25.74], [-8.04, 0.02, 28.51], [-4.02, 4.63, 29.76], [-10.05, 3.49, 7.61], [-12.06, 2.33, 8.88], [0.0, 2.32, 11.68], [-8.04, 0.0, 12.95], [0.0, 2.32, 16.05], [-10.06, 1.16, 17.32], [-10.06, 1.16, 20.11], [0.0, 2.32, 21.38], [-10.06, 1.16, 24.49], [-0.0, 6.96, 25.74], [-2.02, 3.46, 28.52], [-10.06, 1.15, 29.76], [-12.06, 0.01, 7.61], [-2.01, 5.81, 8.88], [-2.01, 5.81, 11.68], [-10.06, 3.48, 12.95], [-2.01, 5.81, 16.05], [-12.07, 4.64, 17.32], [0.0, 4.64, 20.11], [-2.01, 5.81, 21.38], [0.0, 4.64, 24.49], [-2.01, 3.48, 25.74], [-4.03, 6.98, 28.58], [-0.04, 4.63, 29.82], [-6.63, 6.38, 52.9], [-7.51, 2.89, 52.9], [-3.31, 2.9, 51.53], [-4.8, 6.38, 51.54], [-1.74, 6.38, 51.71], [-6.37, 2.9, 51.71], [-2.86, 5.09, 51.76], [-5.24, 4.19, 51.77], [-2.87, 0.7, 51.76], [-5.25, 1.61, 51.75], [-7.35, 2.9, 50.29], [-6.8, 6.37, 50.29], [-3.74, 2.9, 49.33], [-4.38, 6.38, 49.33], [-6.35, 6.38, 48.01], [-1.76, 2.9, 48.01], [-4.78, 2.9, 47.99], [-3.33, 6.38, 47.99], [-5.86, 1.6, 47.99], [-2.25, 0.72, 47.99], [-5.86, 4.2, 47.98], [-2.26, 5.08, 47.98], [-4.38, 6.39, 46.68], [-3.74, 2.89, 46.68], [-6.76, 6.38, 45.7], [-7.39, 2.9, 45.7], [-3.33, 2.9, 44.36], [-4.78, 6.38, 44.36], [-1.76, 6.38, 44.36], [-6.35, 2.9, 44.36], [-2.84, 5.08, 44.36], [-5.27, 4.2, 44.36], [-2.84, 0.72, 44.35], [-5.27, 1.6, 44.35], [-7.39, 2.9, 43.02], [-6.75, 6.38, 43.02], [-3.74, 2.9, 42.04], [-4.37, 6.38, 42.04], [-6.35, 6.38, 40.7], [-1.77, 2.9, 40.7], [-4.77, 2.9, 40.69], [-3.34, 6.38, 40.7], [-5.86, 1.6, 40.7], [-2.25, 0.72, 40.7], [-5.86, 4.2, 40.69], [-2.25, 5.08, 40.69], [-4.38, 6.39, 39.36], [-3.74, 2.89, 39.36], [-6.76, 6.38, 38.38], [-7.39, 2.9, 38.38], [-3.35, 2.9, 37.02], [-4.77, 6.38, 37.02], [-1.75, 6.37, 37.04], [-6.37, 2.91, 37.04], [-2.82, 5.08, 37.09], [-5.3, 4.21, 37.09], [-2.83, 0.71, 37.01], [-5.29, 1.61, 37.01], [-7.41, 2.95, 35.7], [-6.74, 6.43, 35.7], [-3.79, 3.13, 34.72], [-4.33, 6.15, 34.72], [-6.33, 6.34, 33.45], [-1.79, 2.94, 33.45], [-4.77, 2.89, 33.34], [-3.34, 6.38, 33.34], [-5.85, 1.59, 33.58], [-2.26, 0.72, 33.58], [-5.91, 4.14, 33.0], [-2.2, 5.13, 33.01], [-4.45, 6.58, 32.13], [-3.66, 2.69, 32.13], [-0.6, 6.38, 52.9], [-1.48, 2.89, 52.9], [-9.35, 2.9, 51.53], [-10.83, 6.38, 51.54], [-7.77, 6.38, 51.71], [-0.34, 2.9, 51.71], [-8.9, 5.09, 51.76], [-11.28, 4.19, 51.77], [-8.9, 0.7, 51.76], [-11.28, 1.61, 51.75], [-1.32, 2.9, 50.29], [-0.76, 6.37, 50.29], [-9.77, 2.9, 49.33], [-10.41, 6.38, 49.33], [-0.32, 6.38, 48.01], [-7.79, 2.9, 48.01], [-10.81, 2.9, 47.99], [-9.36, 6.38, 47.99], [-11.89, 1.6, 47.99], [-8.29, 0.72, 47.99], [-11.89, 4.2, 47.98], [-8.29, 5.08, 47.98], [-10.41, 6.39, 46.68], [-9.77, 2.89, 46.68], [-0.73, 6.38, 45.7], [-1.35, 2.9, 45.7], [-9.36, 2.9, 44.36], [-10.82, 6.38, 44.36], [-7.79, 6.38, 44.36], [-0.32, 2.9, 44.36], [-8.88, 5.08, 44.36], [-11.3, 4.2, 44.36], [-8.88, 0.72, 44.35], [-11.3, 1.6, 44.35], [-1.36, 2.9, 43.02], [-0.72, 6.38, 43.02], [-9.78, 2.9, 42.04], [-10.4, 6.38, 42.04], [-0.31, 6.38, 40.7], [-7.8, 2.9, 40.7], [-10.81, 2.9, 40.69], [-9.37, 6.38, 40.7], [-11.89, 1.6, 40.7], [-8.28, 0.72, 40.7], [-11.89, 4.2, 40.69], [-8.29, 5.08, 40.69], [-10.41, 6.39, 39.36], [-9.77, 2.89, 39.36], [-0.73, 6.38, 38.38], [-1.35, 2.9, 38.38], [-9.38, 2.9, 37.02], [-10.8, 6.38, 37.02], [-7.78, 6.39, 37.04], [-0.33, 2.89, 37.04], [-8.86, 5.09, 37.02], [-11.32, 4.19, 37.02], [-8.85, 0.72, 37.08], [-11.33, 1.59, 37.08], [-1.37, 2.85, 35.7], [-0.71, 6.33, 35.7], [-9.82, 2.66, 34.72], [-10.36, 6.61, 34.72], [-0.29, 6.42, 33.45], [-7.82, 2.85, 33.45], [-10.8, 2.9, 33.34], [-9.38, 6.37, 33.34], [-11.94, 1.65, 33.01], [-8.24, 0.66, 33.01], [-11.89, 4.2, 33.58], [-8.29, 5.07, 33.58], [-10.49, 6.18, 32.13], [-9.69, 3.1, 32.13]], "largest_force_eV_per_A": 0.068}, "notes_on_the_results": {"warnings": ["In the slab of GdVO₄, the elements' potentials have shifted from the bulk's by amounts that differ by 0.54 eV, and their mean places its edges."]}, "run_times": ["structure search with the learned potential PET-MAD and D3 (216 atoms): 409 s on 16 vCPUs (AMD EPYC).", "r²SCAN+rVV10 potentials and edges of a bulk crystal in our DFT code (4 atoms): 8 s on 16 vCPUs (Intel Xeon).", "HSE06 band edges of a bulk crystal in our DFT code (4 atoms): 13 s on 16 vCPUs (AMD EPYC).", "r²SCAN+rVV10 potentials and edges of a bulk crystal in our DFT code (12 atoms): 6 s on 16 vCPUs (AMD EPYC).", "HSE06 band edges of a bulk crystal in our DFT code (12 atoms): 31 s on 16 vCPUs (AMD EPYC).", "r²SCAN+rVV10 relaxation of a slab in our DFT code, 3 runs (144 to 216 atoms): 676 to 7,672 s each on 16 vCPUs (AMD EPYC, Intel Xeon).", "r²SCAN+rVV10 single point of a slab in our DFT code (216 atoms): 759 s on 60 vCPUs (Intel Xeon).", "r²SCAN+rVV10 relaxation of a slab in our DFT code (72 atoms): 37 s on 16 vCPUs (Intel Xeon).", "r²SCAN+rVV10 single point of a slab in our DFT code (72 atoms): 79 s on 16 vCPUs (Intel Xeon).", "r²SCAN+rVV10 single point of a slab in our DFT code (144 atoms): 447 s on 16 vCPUs (Intel Xeon)."]}